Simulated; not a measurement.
{"series": "Adsorption of the compounds MCl5 on bare bixbyite Y₂O₃(111)", "what_changes": "the central atom M", "about": "These values are gathered from the members' own records, and the series may have further members that aren't given here. A pair of members is compared in the methods that have both. The methods disagree on it if two put it in opposite orders, each by more than any stated margin, and it's otherwise too close to tell if one is within that margin. Signs are counted likewise. A percentage is null where the mean size is within the margin. Agreement between methods doesn't show that they're right.", "quantities": [{"quantity": "adsorption energy, in eV", "methods_and_checks": ["Plane-wave PAW DFT, with one adsorbate in a periodic slab's cell. A learned potential proposed the poses, r²SCAN+rVV10 relaxed the best, and the other functionals took its lowest structure, which they relaxed again on metals and left as it was elsewhere, so another form may be lower in them. Each value is for the lowest structure found in which the adsorbate stays whole, counted from the clean slab and the free adsorbate, and is negative for binding. A member that reacted in every start, or in effect in its lowest structure, is missing. Reactions weren't searched for and no barrier was calculated, so a member with no remark on a lower product may be only metastable too. Members can also differ in their cell, as each one's coverage shows, and unlike surfaces in their slab's thickness and in how fully they're ended."], "members": [{"member": "MoCl5", "note": "0.5 per nm²; Mo bonded to the surface's O at 1.80 Å; the search also met a lower product of a reaction, at -4.59 eV in r²SCAN+rVV10; its class is unchecked against measurements", "r²SCAN+rVV10": -4.29, "rev-vdW-DF2": -3.8, "RPBE-D3": -3.82, "HSE06-D3": -4.52, "ωB97M-V": -4.46}, {"member": "TaCl5", "note": "0.5 per nm²; Ta bonded to the surface's O at 1.88 Å; its class is unchecked against measurements", "r²SCAN+rVV10": -4.15, "rev-vdW-DF2": -3.67, "RPBE-D3": -3.52, "HSE06-D3": -4.47, "ωB97M-V": -4.35}, {"member": "WCl5", "note": "0.5 per nm²; W bonded to the surface's O at 1.82 Å; its class is unchecked against measurements", "r²SCAN+rVV10": -4.41, "rev-vdW-DF2": -3.92, "RPBE-D3": -3.77, "HSE06-D3": -4.69, "ωB97M-V": -4.6}], "agreement": {"margin": 0.05, "all methods": {"on_each_member's_sign": {"agree": 3, "disagree": 0}, "on_each_pair's_order": {"agree": 1, "disagree": 0, "too_close_to_tell": 2}}, "rev-vdW-DF2 against r²SCAN+rVV10": {"on_each_member's_sign": {"agree": 3, "disagree": 0}, "on_each_pair's_order": {"agree": 3, "disagree": 0}, "mean_difference": 0.487, "mean_absolute_difference_as_percent_of_the_mean_size": 11.4, "mean_absolute_difference_in_changes_between_members_as_percent_of_their_mean_size": 3.8}, "RPBE-D3 against r²SCAN+rVV10": {"on_each_member's_sign": {"agree": 3, "disagree": 0}, "on_each_pair's_order": {"agree": 2, "disagree": 0, "too_close_to_tell": 1}, "mean_difference": 0.58, "mean_absolute_difference_as_percent_of_the_mean_size": 13.5, "mean_absolute_difference_in_changes_between_members_as_percent_of_their_mean_size": 65.4}, "HSE06-D3 against r²SCAN+rVV10": {"on_each_member's_sign": {"agree": 3, "disagree": 0}, "on_each_pair's_order": {"agree": 2, "disagree": 0, "too_close_to_tell": 1}, "mean_difference": -0.277, "mean_absolute_difference_as_percent_of_the_mean_size": 6.5, "mean_absolute_difference_in_changes_between_members_as_percent_of_their_mean_size": 34.6}, "ωB97M-V against r²SCAN+rVV10": {"on_each_member's_sign": {"agree": 3, "disagree": 0}, "on_each_pair's_order": {"agree": 3, "disagree": 0}, "mean_difference": -0.187, "mean_absolute_difference_as_percent_of_the_mean_size": 4.4, "mean_absolute_difference_in_changes_between_members_as_percent_of_their_mean_size": 11.5}}}]}